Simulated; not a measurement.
{"series": "O at the grain boundaries of Au (fcc)", "what_changes": "the boundary", "about": "These values are gathered from the members' own records, and the series may have further members that aren't given here. A pair of members is compared in the methods that have both. The methods disagree on it if two put it in opposite orders, each by more than any stated margin, and it's otherwise too close to tell if one is within that margin. Signs are counted likewise. A percentage is null where the mean size is within the margin. Agreement between methods doesn't show that they're right.", "quantities": [{"quantity": "segregation energy, in eV: the guest's lowest form at the boundary less its lowest in the bulk, so negative where it's bound", "methods_and_checks": ["r²SCAN relaxations, from a learned potential's search, with the other methods as single points on those structures, scaled to their own lattices. They're at 0 K, with one guest in a small periodic cell. In our tests on 14 cases in metals, twice the area moved the lowest segregation energy by 0.04 eV on average (6% of the mean size, and at most 0.20 eV), and the change in the work of separation by 0.05 eV on average (5% of the mean size, and at most 0.39 eV). Harder searches on other potentials found a form over 0.05 eV lower, in the bulk or at the boundary, in none of 40 random cases, and on the faces in 1 of 40. This sort missed its lab check, of segregation energies in metals. Differences between guests' enthalpies in one metal were off by 0.43 eV, or 139% of their measured size. The median of three of our higher-energy boundaries stood for a polycrystal. Ours is the lowest site's energy at 0 K, while a measurement is made hot, and averages over many sites."], "members": [{"member": "Σ11 (113)[1-10] symmetric tilt boundary", "r²SCAN": -0.32, "PBEsol": -0.46, "RPBE": -0.25}, {"member": "Σ5 (210)[001] symmetric tilt boundary", "r²SCAN": -0.54, "PBEsol": -0.71, "RPBE": -0.5}, {"member": "Σ5 (310)[001] symmetric tilt boundary", "note": "A form that counts at the boundary moves three or more of the host's atoms by over 0.6 Å in this narrow cell, so its energy may depend on the coverage. ", "r²SCAN": -0.59, "PBEsol": -0.85, "RPBE": -0.57}], "agreement": {"margin": 0.05, "all methods": {"on_each_member's_sign": {"agree": 3, "disagree": 0}, "on_each_pair's_order": {"agree": 2, "disagree": 0, "too_close_to_tell": 1}}, "PBEsol against r²SCAN": {"on_each_member's_sign": {"agree": 3, "disagree": 0}, "on_each_pair's_order": {"agree": 2, "disagree": 0, "too_close_to_tell": 1}, "mean_difference": -0.19, "mean_absolute_difference_as_percent_of_the_mean_size": 39.3, "mean_absolute_difference_in_changes_between_members_as_percent_of_their_mean_size": 44.4}, "RPBE against r²SCAN": {"on_each_member's_sign": {"agree": 3, "disagree": 0}, "on_each_pair's_order": {"agree": 2, "disagree": 0, "too_close_to_tell": 1}, "mean_difference": 0.0433, "mean_absolute_difference_as_percent_of_the_mean_size": 9.0, "mean_absolute_difference_in_changes_between_members_as_percent_of_their_mean_size": 18.5}}}, {"quantity": "change in the ideal work of separation, in eV for each guest, when the boundary is parted into two free faces, with the guest in its lowest form on or just under either face", "methods_and_checks": ["r²SCAN relaxations, from a learned potential's search, with the other methods as single points on those structures, scaled to their own lattices. They're at 0 K, with one guest in a small periodic cell. In our tests on 14 cases in metals, twice the area moved the lowest segregation energy by 0.04 eV on average (6% of the mean size, and at most 0.20 eV), and the change in the work of separation by 0.05 eV on average (5% of the mean size, and at most 0.39 eV). Harder searches on other potentials found a form over 0.05 eV lower, in the bulk or at the boundary, in none of 40 random cases, and on the faces in 1 of 40. This sort passed its lab check, of the sign of a guest's effect on cohesion in metals. Most of those measurements are loose, and the size of the change is unchecked."], "members": [{"member": "Σ11 (113)[1-10] symmetric tilt boundary", "r²SCAN": -0.87, "PBEsol": -1.2, "RPBE": -1.01}, {"member": "Σ5 (210)[001] symmetric tilt boundary", "r²SCAN": -0.79, "PBEsol": -1.02, "RPBE": -0.83}, {"member": "Σ5 (310)[001] symmetric tilt boundary", "note": "A form that counts at the boundary moves three or more of the host's atoms by over 0.6 Å in this narrow cell, so its energy may depend on the coverage. A form that counts on the faces moves three or more of the host's atoms by over 0.6 Å in this narrow cell, so its energy may depend on the coverage. ", "r²SCAN": -0.88, "PBEsol": -1.04, "RPBE": -0.84}], "agreement": {"margin": 0.05, "all methods": {"on_each_member's_sign": {"agree": 3, "disagree": 0}, "on_each_pair's_order": {"agree": 1, "disagree": 0, "too_close_to_tell": 2}}, "PBEsol against r²SCAN": {"on_each_member's_sign": {"agree": 3, "disagree": 0}, "on_each_pair's_order": {"agree": 1, "disagree": 0, "too_close_to_tell": 2}, "mean_difference": -0.24, "mean_absolute_difference_as_percent_of_the_mean_size": 28.3, "mean_absolute_difference_in_changes_between_members_as_percent_of_their_mean_size": 188.9}, "RPBE against r²SCAN": {"on_each_member's_sign": {"agree": 3, "disagree": 0}, "on_each_pair's_order": {"agree": 1, "disagree": 0, "too_close_to_tell": 2}, "mean_difference": -0.0467, "mean_absolute_difference_as_percent_of_the_mean_size": 8.7, "mean_absolute_difference_in_changes_between_members_as_percent_of_their_mean_size": 200.0}}}]}